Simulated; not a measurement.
{"material": "Im-3m Cs(111) on Pnma SrZnO₂(001)", "family": "metals on semiconductors and insulators", "design": {"substrate": "SrZnO2", "film": "Cs", "fit": 1}, "method": "One abrupt interface between two stoichiometric slabs in vacuum, at 0 K, with the film strained to the substrate. Indices are on the axes of each space group's standard setting. Each crystal was relaxed beforehand in r²SCAN+rVV10 in VASP. The learned potential PET-MAD ranked its faces and endings, and with D3 chose the arrangement, and but for magnetic metals and some other magnets set the film's thinning and inner displacements and each slab's far face, which DFT holds as they are. r²SCAN+rVV10 in our DFT code (PAW, 480 eV, dipole correction) relaxed up to 6 Å on each side of the interface, and the same atoms of each slab alone, for up to three pairs of endings. The values are those of the pair with the highest work of separation less the cost of its two cuts, which is the potential's less what the bare slabs gain in DFT. Band edges are those of the unstrained bulk crystals in HSE06, plus any spin–orbit shift from r²SCAN in VASP, lined up by the atoms' potentials in each slab's middle, and followed to the interface along any field there.", "check_against_measurements": {"summary": "The barriers were compared with published measurements on 249 pairs, whatever face was measured and with a pair's two barriers related by its measured gap, and were 0.45 eV off for electrons and 0.53 for holes (root mean square), with the largest misses on wide gaps. Their differences between two substrates under one metal beat predicting none, though for electrons only narrowly without the gaps of over 5 eV, but those between two metals on one substrate didn't: they were 0.44 eV off against 0.38, though 70% of those measured at 0.2 eV or more had the right sign. The works were compared with those of 62 pairs, mostly from liquid drops on ceramics or glass and then raised by 28% (the median by which the solid metals' calculated surface energies exceed their liquids' measured surface tensions), and were 0.76 J/m² too high on average, most of all on nitrides, SiC and diamond, and their differences were worse than predicting none (1.04 against 0.54 J/m²). The dipole is unchecked. Where two metals' barriers were calculated to differ by 0.65 eV or more, the measured difference was typically a third of that, so a ranking of metals is the calculation's, and may not hold in real contacts. The 25 electron barriers that were calculated at 0.6 eV or less, with 1.5 eV or more for holes, were 0.5 eV too low on average. About a fifth of the library was added after this comparison: most of its magnets, ordered alloys and semimetals, every crystal of over 24 atoms, and those with Pr, Nd or a noble gas. Eleven electron barriers with those metals, seven of them Cr's, were then 0.77 eV off, or 0.43 without Cr on BN, which was 2.2 eV too low. Three more were stopped unfinished.", "properties": {"electron barrier": {"bar": "missed, with an error in a change of substrate of 0.63 eV, against a bar of 0.40 and 1.31 for predicting no change", "least_change_taken_as_resolved": "0.65 eV"}, "hole barrier": {"bar": "missed, with an error in a change of substrate of 0.80 eV, against a bar of 0.40 and 1.71 for predicting no change", "least_change_taken_as_resolved": "0.8 eV"}}, "failed": {"a barrier's change between two metals on one substrate": "an error of 0.44 eV, against a bar of 0.40 and 0.38 for predicting no change", "work of separation": "an error in a change of 1.04 J/m², against a bar of 0.45 and 0.54 for predicting no change"}}, "known_limit": "Against measurements of liquid metals on crystals with a gap, this method's works of separation did worse than predicting no change. They are those of ideal, clean faces, and can be many times the measured ones, above all on diamond, SiC and nitrides.", "warnings": ["Nothing tests how far the two crystals would react in time, or whether this interface could be grown. Other faces, endings or oxygen contents can give very different values."], "caution": "Some of these results are doubtful; see the notes after them.", "substrate": {"formula": "SrZnO2", "space_group": "Pnma", "lattice_lengths_A": [5.791, 3.333, 11.318], "face": "(001)", "cells_in_the_ending": 1, "outer_planes_before_relaxing": "O, SrZn at 1.0 Å, O₂ at 2.4 Å", "on_the_relaxed_bare_face": "each element's outermost atom lies at a depth of 0.0 Å for O, 0.7 Å for Zn and 1.0 Å for Sr", "hse06_gap_eV": 3.86, "r2scan_rvv10_gap_without_spin_orbit_coupling_eV": 2.74, "spin_orbit_coupling_included": true, "bare_ionisation_energy_eV": 6.43, "bare_electron_affinity_eV": 2.57}, "film": {"formula": "Cs", "space_group": "Im-3m", "lattice_lengths_A": [6.161, 6.161, 6.161], "face": "(111)", "cells_in_the_ending": 1, "outer_planes_before_relaxing": "Cs, Cs at 1.8 Å", "note": "The lattice lengths are the unstrained crystal's, and the bare levels the strained film's.", "bare_work_function_eV": 1.98}, "fit": "2 cells of Cs(111) on 7 of SrZnO₂(001), with [10-1] along [120], in 135.1 Å² and 238 atoms; the film is strained by +1.5% and +1.2% in the plane and −0.9% along its normal", "values": {"electron_barrier_eV": 0.24, "hole_barrier_eV": 3.62, "work_of_separation_J_per_m2": 0.66, "shortest_distance_across_A": 2.74, "interface_dipole_eV": -0.82}, "standard_errors": {"electron_barrier_eV": 0.2, "hole_barrier_eV": 0.2, "interface_dipole_eV": 0.2}, "definitions": {"electron_barrier_eV": "The substrate's conduction edge less the Fermi level.", "hole_barrier_eV": "The Fermi level less the substrate's valence edge.", "work_of_separation_J_per_m2": "The energy to part the interface into two relaxed slabs, with the film still strained.", "shortest_distance_across_A": "The shortest distance between an atom of the substrate and one of the film.", "interface_dipole_eV": "How far joining raises the film's levels against the substrate's, from where a common vacuum level puts them.", "standard_errors": "Rough allowances for tied endings, a field in a slab, charge in r²SCAN's bands or a semimetal's gap on the k-mesh. They aren't statistical, and leave out the method's own error."}, "search": ["the learned potential PET-MAD, with D3's dispersion, relaxed 32 placings, and has a work of separation of 0.61 J/m² for this one", "SrZnO₂ ends, before relaxing and in one cell of its face, in O, SrZn at 1.0 Å, O₂ at 2.4 Å"], "other_endings": [], "bonding": "shortest distance across 2.74 Å (Cs–O, the film's atom first); contacts within 1.17 times their covalent radii and 0.7 Å of both atoms' shortest: Cs–O 5.9 per nm² at 2.74–3.19 Å, Cs–Zn 2.2 per nm² at 3.28–3.37 Å", "structure": {"cell_A": [[-6.666, 5.791, 0.0], [-9.999, -11.582, 0.0], [0.0, 0.0, 46.08]], "symbols": "O Zn Sr O O Sr Zn O O Zn Sr O O Sr Zn O O Zn Sr O O Sr Zn O O Zn Sr O O Sr Zn O O Zn Sr O O Sr Zn O O Zn Sr O O Sr Zn O O Zn Sr O O Sr Zn O O Zn Sr O O Sr Zn O O Zn Sr O O Sr Zn O O Zn Sr O O Sr Zn O O Zn Sr O O Sr Zn O O Zn Sr O O Sr Zn O O Zn Sr O O Sr Zn O O Zn Sr O O Sr Zn O O Zn Sr O O Sr Zn O O Zn Sr O O Sr Zn O O Zn Sr O O Sr Zn O O Zn Sr O O Sr Zn O O Zn Sr O O Sr Zn O O Zn Sr O O Sr Zn O O Zn Sr O O Sr Zn O O Zn Sr O O Sr Zn O O Zn Sr O O Sr Zn O O Zn Sr O O Sr Zn O O Zn Sr O O Sr Zn O O Zn Sr O O Sr Zn O O Zn Sr O O Sr Zn O O Zn Sr O O Sr Zn O Cs Cs Cs Cs Cs Cs Cs Cs Cs Cs Cs Cs Cs Cs", "substrate_atoms": 224, "positions_from_the_learned_potential_A": [[-10.83, -1.38, 6.53], [-12.5, -1.85, 7.22], [-10.83, -4.91, 7.48], [-12.5, -3.35, 8.53], [-5.83, -6.16, 8.85], [-10.83, -1.89, 9.96], [-12.5, -4.69, 10.09], [-10.83, -4.3, 11.06], [-12.5, -1.5, 11.95], [-10.83, -1.18, 12.97], [-12.5, -4.01, 12.98], [-10.83, -5.5, 14.24], [-10.83, -2.61, 14.41], [-12.5, -1.11, 15.66], [-10.83, -4.08, 15.68], [-12.5, -4.4, 16.7], [-10.83, -1.39, 17.61], [-12.5, -1.71, 18.63], [-10.83, -4.68, 18.64], [-12.5, -3.19, 19.9], [-5.83, -6.08, 20.07], [-10.83, -1.78, 21.32], [-12.5, -4.61, 21.34], [-10.83, -4.29, 22.36], [-12.5, -1.47, 23.3], [-10.84, -1.05, 24.24], [-12.5, -3.87, 24.3], [-10.82, -5.38, 25.5], [-10.84, -2.44, 25.81], [-5.83, -6.7, 26.85], [-10.83, -3.94, 27.09], [-12.5, -4.45, 27.88], [-7.5, -1.38, 6.53], [-9.16, -1.85, 7.22], [-7.5, -4.91, 7.48], [-9.17, -3.35, 8.53], [-9.17, -0.37, 8.85], [-7.5, -1.89, 9.96], [-9.16, -4.69, 10.09], [-7.5, -4.3, 11.06], [-9.17, -1.5, 11.95], [-7.5, -1.18, 12.97], [-9.17, -4.01, 12.98], [-7.5, -5.5, 14.24], [-7.5, -2.61, 14.41], [-9.17, -1.11, 15.66], [-7.5, -4.08, 15.68], [-9.17, -4.4, 16.7], [-7.5, -1.39, 17.61], [-9.17, -1.71, 18.63], [-7.5, -4.68, 18.64], [-9.17, -3.19, 19.9], [-9.17, -0.29, 20.07], [-7.5, -1.78, 21.32], [-9.17, -4.61, 21.34], [-7.5, -4.29, 22.36], [-9.17, -1.46, 23.31], [-7.5, -1.04, 24.22], [-9.17, -3.87, 24.29], [-7.48, -5.39, 25.51], [-7.49, -2.44, 25.78], [-9.16, -0.9, 26.82], [-7.46, -3.96, 27.01], [-9.14, -4.4, 27.88], [-7.5, 4.41, 6.53], [-2.5, -1.85, 7.22], [-7.5, 0.88, 7.48], [-9.17, 2.44, 8.53], [-2.5, -0.37, 8.85], [-7.5, 3.9, 9.96], [-9.16, 1.1, 10.09], [-7.5, 1.49, 11.06], [-2.5, -1.5, 11.95], [-7.5, 4.61, 12.97], [-9.17, 1.78, 12.98], [-7.5, 0.29, 14.24], [-7.5, 3.19, 14.41], [-2.5, -1.11, 15.66], [-7.5, 1.71, 15.68], [-9.17, 1.39, 16.7], [-7.5, 4.4, 17.61], [-2.5, -1.71, 18.63], [-7.5, 1.11, 18.64], [-9.17, 2.61, 19.9], [-2.5, -0.29, 20.07], [-7.5, 4.01, 21.32], [-9.17, 1.18, 21.34], [-7.5, 1.5, 22.36], [-2.5, -1.46, 23.3], [-7.5, 4.74, 24.23], [-9.17, 1.92, 24.29], [-7.51, 0.42, 25.51], [-7.51, 3.35, 25.8], [-2.51, -0.92, 26.83], [-7.53, 1.85, 27.07], [-9.2, 1.41, 27.91], [-4.17, -1.38, 6.53], [-5.83, -1.85, 7.22], [-10.83, 0.88, 7.48], [-5.83, -3.35, 8.53], [-5.83, -0.37, 8.85], [-4.17, -1.89, 9.96], [-5.83, -4.69, 10.09], [-4.16, -4.3, 11.06], [-5.83, -1.5, 11.95], [-4.17, -1.18, 12.97], [-5.83, -4.01, 12.98], [-10.83, 0.29, 14.24], [-4.17, -2.61, 14.41], [-5.83, -1.11, 15.66], [-4.17, -4.08, 15.68], [-5.83, -4.4, 16.7], [-4.17, -1.39, 17.61], [-5.83, -1.71, 18.63], [-4.17, -4.68, 18.64], [-5.83, -3.19, 19.9], [-5.83, -0.29, 20.07], [-4.17, -1.78, 21.32], [-5.83, -4.61, 21.34], [-4.17, -4.29, 22.36], [-5.83, -1.46, 23.29], [-4.17, -1.04, 24.23], [-5.83, -3.86, 24.27], [-10.86, 0.41, 25.52], [-4.19, -2.43, 25.79], [-5.85, -0.88, 26.84], [-4.2, -3.94, 27.02], [-5.83, -4.39, 27.97], [-14.16, -7.17, 6.53], [-5.83, 3.94, 7.22], [-4.17, 0.88, 7.48], [-5.83, 2.44, 8.53], [-15.83, -6.16, 8.85], [-14.16, -7.68, 9.96], [-5.83, 1.1, 10.09], [-4.16, 1.49, 11.06], [-5.83, 4.29, 11.95], [-14.16, -6.98, 12.97], [-5.83, 1.78, 12.98], [-4.17, 0.29, 14.24], [-4.17, 3.19, 14.41], [-5.83, 4.68, 15.66], [-4.17, 1.71, 15.68], [-5.83, 1.39, 16.7], [-14.16, -7.18, 17.61], [-5.83, 4.08, 18.63], [-4.17, 1.11, 18.64], [-5.83, 2.61, 19.9], [-15.83, -6.08, 20.07], [-14.16, -7.57, 21.32], [-5.83, 1.18, 21.34], [-4.17, 1.5, 22.36], [-5.84, 4.32, 23.29], [-14.18, -6.84, 24.22], [-5.84, 1.92, 24.3], [-4.17, 0.41, 25.52], [-4.17, 3.34, 25.78], [-5.83, 4.87, 26.86], [-4.15, 1.85, 27.07], [-5.84, 1.42, 27.88], [-10.83, -7.17, 6.53], [-12.5, -7.64, 7.22], [-10.83, -10.7, 7.48], [-12.5, -9.14, 8.53], [-12.5, -6.16, 8.85], [-10.83, -7.68, 9.96], [-2.5, 1.1, 10.09], [-10.83, -10.09, 11.06], [-12.5, -7.3, 11.95], [-10.83, -6.98, 12.97], [-2.5, 1.78, 12.98], [-0.83, 0.29, 14.24], [-10.83, -8.4, 14.41], [-12.5, -6.9, 15.66], [-10.83, -9.87, 15.68], [-2.5, 1.39, 16.7], [-10.83, -7.18, 17.61], [-12.5, -7.5, 18.63], [-10.83, -10.47, 18.64], [-12.5, -8.98, 19.9], [-12.5, -6.08, 20.07], [-10.83, -7.57, 21.32], [-2.5, 1.18, 21.34], [-10.83, -10.08, 22.36], [-12.5, -7.25, 23.31], [-10.82, -6.83, 24.21], [-2.51, 1.91, 24.28], [-0.83, 0.41, 25.51], [-10.82, -8.23, 25.77], [-12.5, -6.7, 26.76], [-10.81, -9.75, 26.99], [-2.47, 1.39, 27.88], [-7.5, -7.17, 6.53], [-9.16, -7.64, 7.22], [-14.16, -4.91, 7.48], [-9.17, -9.14, 8.53], [-9.17, -6.16, 8.85], [-7.5, -7.68, 9.96], [-9.16, -10.48, 10.09], [-14.16, -4.3, 11.06], [-9.17, -7.3, 11.95], [-7.5, -6.98, 12.97], [-9.17, -9.8, 12.98], [-14.16, -5.5, 14.24], [-7.5, -8.4, 14.41], [-9.17, -6.9, 15.66], [-14.16, -4.08, 15.68], [-9.17, -10.19, 16.7], [-7.5, -7.18, 17.61], [-9.17, -7.5, 18.63], [-14.16, -4.68, 18.64], [-9.17, -8.98, 19.9], [-9.17, -6.08, 20.07], [-7.5, -7.57, 21.32], [-9.17, -10.4, 21.34], [-14.16, -4.29, 22.36], [-9.15, -7.25, 23.3], [-7.49, -6.85, 24.23], [-9.16, -9.67, 24.28], [-14.18, -5.38, 25.51], [-7.5, -8.23, 25.82], [-9.17, -6.67, 26.81], [-14.19, -3.95, 27.07], [-9.18, -10.2, 27.93], [-10.25, -2.74, 39.55], [-8.57, -7.55, 37.94], [-13.57, -6.59, 36.31], [-10.24, -2.72, 34.4], [-8.41, -7.25, 33.2], [-13.01, -5.05, 30.57], [-8.0, -3.43, 30.28], [-1.91, 0.16, 39.55], [-6.9, 1.13, 37.94], [-5.24, -3.7, 36.31], [-1.9, 0.17, 34.4], [-5.99, 1.9, 30.63], [-3.95, -4.46, 30.4], [-10.96, -10.19, 30.29]], "relaxed_positions_A": [[-10.83, -1.38, 6.53], [-12.5, -1.85, 7.22], [-10.83, -4.91, 7.48], [-12.5, -3.35, 8.53], [-5.83, -6.16, 8.85], [-10.83, -1.89, 9.96], [-12.5, -4.69, 10.09], [-10.83, -4.3, 11.06], [-12.5, -1.5, 11.95], [-10.83, -1.18, 12.97], [-12.5, -4.01, 12.98], [-10.83, -5.5, 14.24], [-10.83, -2.61, 14.41], [-12.5, -1.11, 15.66], [-10.83, -4.08, 15.68], [-12.5, -4.4, 16.7], [-10.83, -1.39, 17.61], [-12.5, -1.71, 18.63], [-10.83, -4.68, 18.64], [-12.5, -3.19, 19.9], [-5.83, -6.08, 20.07], [-10.83, -1.78, 21.32], [-12.5, -4.61, 21.34], [-10.83, -4.29, 22.36], [-12.5, -1.51, 23.26], [-10.84, -1.12, 24.24], [-12.5, -3.92, 24.34], [-10.82, -5.43, 25.49], [-10.84, -2.48, 25.79], [-5.84, -6.74, 26.89], [-10.82, -3.98, 27.1], [-12.51, -4.47, 27.82], [-7.5, -1.38, 6.53], [-9.16, -1.85, 7.22], [-7.5, -4.91, 7.48], [-9.17, -3.35, 8.53], [-9.17, -0.37, 8.85], [-7.5, -1.89, 9.96], [-9.16, -4.69, 10.09], [-7.5, -4.3, 11.06], [-9.17, -1.5, 11.95], [-7.5, -1.18, 12.97], [-9.17, -4.01, 12.98], [-7.5, -5.5, 14.24], [-7.5, -2.61, 14.41], [-9.17, -1.11, 15.66], [-7.5, -4.08, 15.68], [-9.17, -4.4, 16.7], [-7.5, -1.39, 17.61], [-9.17, -1.71, 18.63], [-7.5, -4.68, 18.64], [-9.17, -3.19, 19.9], [-9.17, -0.29, 20.07], [-7.5, -1.78, 21.32], [-9.17, -4.61, 21.34], [-7.5, -4.29, 22.36], [-9.17, -1.5, 23.26], [-7.5, -1.1, 24.22], [-9.17, -3.92, 24.33], [-7.47, -5.43, 25.5], [-7.48, -2.48, 25.75], [-9.16, -0.96, 26.85], [-7.44, -3.99, 27.01], [-9.12, -4.41, 27.83], [-7.5, 4.41, 6.53], [-2.5, -1.85, 7.22], [-7.5, 0.88, 7.48], [-9.17, 2.44, 8.53], [-2.5, -0.37, 8.85], [-7.5, 3.9, 9.96], [-9.16, 1.1, 10.09], [-7.5, 1.49, 11.06], [-2.5, -1.5, 11.95], [-7.5, 4.61, 12.97], [-9.17, 1.78, 12.98], [-7.5, 0.29, 14.24], [-7.5, 3.19, 14.41], [-2.5, -1.11, 15.66], [-7.5, 1.71, 15.68], [-9.17, 1.39, 16.7], [-7.5, 4.4, 17.61], [-2.5, -1.71, 18.63], [-7.5, 1.11, 18.64], [-9.17, 2.61, 19.9], [-2.5, -0.29, 20.07], [-7.5, 4.01, 21.32], [-9.17, 1.18, 21.34], [-7.5, 1.5, 22.36], [-2.5, -1.51, 23.25], [-7.5, 4.67, 24.22], [-9.16, 1.87, 24.32], [-7.51, 0.36, 25.49], [-7.51, 3.3, 25.77], [-2.5, -0.95, 26.85], [-7.53, 1.81, 27.09], [-9.2, 1.33, 27.87], [-4.17, -1.38, 6.53], [-5.83, -1.85, 7.22], [-10.83, 0.88, 7.48], [-5.83, -3.35, 8.53], [-5.83, -0.37, 8.85], [-4.17, -1.89, 9.96], [-5.83, -4.69, 10.09], [-4.16, -4.3, 11.06], [-5.83, -1.5, 11.95], [-4.17, -1.18, 12.97], [-5.83, -4.01, 12.98], [-10.83, 0.29, 14.24], [-4.17, -2.61, 14.41], [-5.83, -1.11, 15.66], [-4.17, -4.08, 15.68], [-5.83, -4.4, 16.7], [-4.17, -1.39, 17.61], [-5.83, -1.71, 18.63], [-4.17, -4.68, 18.64], [-5.83, -3.19, 19.9], [-5.83, -0.29, 20.07], [-4.17, -1.78, 21.32], [-5.83, -4.61, 21.34], [-4.17, -4.29, 22.36], [-5.83, -1.49, 23.24], [-4.17, -1.11, 24.23], [-5.83, -3.92, 24.28], [-10.85, 0.36, 25.5], [-4.18, -2.48, 25.76], [-5.83, -0.94, 26.85], [-4.2, -3.99, 27.02], [-5.83, -4.42, 27.96], [-14.16, -7.17, 6.53], [-5.83, 3.94, 7.22], [-4.17, 0.88, 7.48], [-5.83, 2.44, 8.53], [-15.83, -6.16, 8.85], [-14.16, -7.68, 9.96], [-5.83, 1.1, 10.09], [-4.16, 1.49, 11.06], [-5.83, 4.29, 11.95], [-14.16, -6.98, 12.97], [-5.83, 1.78, 12.98], [-4.17, 0.29, 14.24], [-4.17, 3.19, 14.41], [-5.83, 4.68, 15.66], [-4.17, 1.71, 15.68], [-5.83, 1.39, 16.7], [-14.16, -7.18, 17.61], [-5.83, 4.08, 18.63], [-4.17, 1.11, 18.64], [-5.83, 2.61, 19.9], [-15.83, -6.08, 20.07], [-14.16, -7.57, 21.32], [-5.83, 1.18, 21.34], [-4.17, 1.5, 22.36], [-5.83, 4.28, 23.26], [-14.16, -6.9, 24.23], [-5.83, 1.87, 24.34], [-4.16, 0.36, 25.49], [-4.15, 3.3, 25.77], [-5.83, 4.82, 26.83], [-4.13, 1.81, 27.09], [-5.83, 1.36, 27.83], [-10.83, -7.17, 6.53], [-12.5, -7.64, 7.22], [-10.83, -10.7, 7.48], [-12.5, -9.14, 8.53], [-12.5, -6.16, 8.85], [-10.83, -7.68, 9.96], [-2.5, 1.1, 10.09], [-10.83, -10.09, 11.06], [-12.5, -7.3, 11.95], [-10.83, -6.98, 12.97], [-2.5, 1.78, 12.98], [-0.83, 0.29, 14.24], [-10.83, -8.4, 14.41], [-12.5, -6.9, 15.66], [-10.83, -9.87, 15.68], [-2.5, 1.39, 16.7], [-10.83, -7.18, 17.61], [-12.5, -7.5, 18.63], [-10.83, -10.47, 18.64], [-12.5, -8.98, 19.9], [-12.5, -6.08, 20.07], [-10.83, -7.57, 21.32], [-2.5, 1.18, 21.34], [-10.83, -10.08, 22.36], [-12.49, -7.29, 23.25], [-10.82, -6.89, 24.23], [-2.5, 1.87, 24.31], [-0.83, 0.36, 25.47], [-10.82, -8.27, 25.75], [-12.49, -6.75, 26.84], [-10.81, -9.79, 26.99], [-2.46, 1.33, 27.86], [-7.5, -7.17, 6.53], [-9.16, -7.64, 7.22], [-14.16, -4.91, 7.48], [-9.17, -9.14, 8.53], [-9.17, -6.16, 8.85], [-7.5, -7.68, 9.96], [-9.16, -10.48, 10.09], [-14.16, -4.3, 11.06], [-9.17, -7.3, 11.95], [-7.5, -6.98, 12.97], [-9.17, -9.8, 12.98], [-14.16, -5.5, 14.24], [-7.5, -8.4, 14.41], [-9.17, -6.9, 15.66], [-14.16, -4.08, 15.68], [-9.17, -10.19, 16.7], [-7.5, -7.18, 17.61], [-9.17, -7.5, 18.63], [-14.16, -4.68, 18.64], [-9.17, -8.98, 19.9], [-9.17, -6.08, 20.07], [-7.5, -7.57, 21.32], [-9.17, -10.4, 21.34], [-14.16, -4.29, 22.36], [-9.16, -7.29, 23.25], [-7.5, -6.91, 24.25], [-9.16, -9.71, 24.3], [-14.18, -5.43, 25.48], [-7.51, -8.27, 25.8], [-9.17, -6.73, 26.89], [-14.21, -3.99, 27.08], [-9.2, -10.29, 27.89], [-10.55, -2.37, 39.87], [-8.87, -7.19, 38.26], [-13.87, -6.23, 36.63], [-10.54, -2.36, 34.71], [-8.81, -7.21, 33.49], [-12.93, -4.35, 30.52], [-7.94, -4.01, 30.31], [-2.22, 0.52, 39.87], [-7.21, 1.5, 38.26], [-5.54, -3.33, 36.63], [-2.21, 0.54, 34.71], [-5.81, 1.73, 30.56], [-3.83, -4.26, 30.36], [-10.88, -10.19, 30.25]], "largest_force_eV_per_A": 0.068}, "notes_on_the_results": {"warnings": ["The Fermi level has reached r²SCAN's own conduction band, whose carriers hold it back, so the barriers are less sure. The edges are read just behind the relaxed atoms.", "The joined cell has rearranged, moving an atom of Cs in Cs by 3.2 Å, and another search could end elsewhere."]}, "run_times": ["structure search with the learned potential PET-MAD and D3 (238 atoms): 450 s on 16 vCPUs (AMD EPYC).", "r²SCAN+rVV10 potentials and edges of a bulk crystal in our DFT code (16 atoms): 10 s on 16 vCPUs (Intel Xeon).", "HSE06 band edges of a bulk crystal in our DFT code (16 atoms): 8 s on 16 vCPUs (AMD EPYC).", "r²SCAN+rVV10 relaxation of a slab in our DFT code, 3 runs (14 to 238 atoms): 45 to 6,064 s each on 16 vCPUs (Intel Xeon).", "r²SCAN+rVV10 single point of a slab in our DFT code (238 atoms): 1,087 s on 60 vCPUs (Intel Xeon).", "r²SCAN+rVV10 relaxation of a slab in our DFT code (224 atoms): 509 s on 16 vCPUs (Intel Xeon).", "r²SCAN+rVV10 single point of a slab in our DFT code (224 atoms): 526 s on 16 vCPUs (Intel Xeon).", "r²SCAN+rVV10 single point of a slab in our DFT code (14 atoms): 46 s on 16 vCPUs (Intel Xeon)."]}